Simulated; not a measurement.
{"formula": "Ni2HfGe", "space_group": "P6_3/mmc", "property": "Bader charges", "method": {"name": "r²SCAN, with Bader's analysis of the density", "program": "our DFT code", "known_error": "In our tests on over 100 crystals, our DFT code's and VASP's mean charges of an element differed by 0.01 e in the median, and by about 0.3 e at most, in perchlorates, where our DFT code's match a calculation with all the electrons."}, "notes": ["A Bader charge is not an oxidation state: in a salt it's usually smaller, and in an alloy it also counts how the atoms share the space.", "Our own script averages the atoms' charges, and gives any maximum of the density on a bond between two like atoms of a non-metal or metalloid to those atoms.", "Electrons between the atoms, as in an electride, count as an atom's unless the density has a maximum there.", "The values leave out spin–orbit coupling."], "structure": {"cell": {"a": 4.013, "c": 8.029}, "sites": [["Ni", "4f", "1/3", "2/3", 0.5858], ["Hf", "2c", "1/3", "2/3", 0.25], ["Ge", "2a", 0, 0, 0]], "relaxed_in": "r²SCAN", "starting_structure": "a guess, made by putting other elements into a known structure and scaling its cell"}, "values": {"mean_charges_e": {"Ni": -0.71, "Hf": 1.72, "Ge": -0.3}, "mean_basin_volumes_Å3": {"Ni": 13.5, "Hf": 13.1, "Ge": 15.9}}, "ground_state": {"method": "r²SCAN", "program": "our DFT code", "energy_above_hull_meV_per_atom": 26, "magnetic_order": "none"}, "run_times": {"this_property": ["Our DFT code, r²SCAN single point with Bader charges (8 atoms, 864 k-points, spin-polarised): 4.6 min on 4 vCPUs (Intel Xeon)."]}}